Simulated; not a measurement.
{"series": "Guests in Ti₂AlC, between the sites", "what_changes": "the guest", "about": "These values are gathered from the members' own records, and the series may have further members that aren't given here. A pair of members is compared in the methods that have both. The methods disagree on it if two put it in opposite orders, each by more than any stated margin, and it's otherwise too close to tell if one is within that margin. Signs are counted likewise. A percentage is null where the mean size is within the margin. Agreement between methods doesn't show that they're right.", "quantities": [{"quantity": "the solution energy from the guest's element, in eV", "methods_and_checks": ["Calculated in the DFT code at 0 K, at r²SCAN's structures, which began from a learned potential's search. The other methods are single points. These solution energies haven't been checked against measurements."], "members": [{"member": "Li", "r²SCAN": 1.12, "PBEsol": 1.11, "RPBE": 1.11, "optB86b-vdW": 1.09}, {"member": "Be", "r²SCAN": 0.32, "PBEsol": 0.36, "RPBE": 0.38, "optB86b-vdW": 0.32}, {"member": "Na", "note": "In its lowest form the guest has taken a host atom's site, and pushed that atom out.", "r²SCAN": 3.49, "PBEsol": 3.55, "RPBE": 3.49, "optB86b-vdW": 3.46}, {"member": "Mg", "note": "In its lowest form the guest has taken a host atom's site, and pushed that atom out.", "r²SCAN": 1.9, "PBEsol": 1.96, "RPBE": 1.88, "optB86b-vdW": 1.88}, {"member": "Si", "r²SCAN": 0.15, "PBEsol": 0.0, "RPBE": 0.23, "optB86b-vdW": 0.08}, {"member": "V", "r²SCAN": 1.92, "PBEsol": 2.29, "RPBE": 2.11, "optB86b-vdW": 2.19}, {"member": "Cr", "r²SCAN": 2.0, "PBEsol": 2.36, "RPBE": 2.1, "optB86b-vdW": 2.23}, {"member": "Fe", "r²SCAN": 1.4, "PBEsol": 1.28, "RPBE": 1.26, "optB86b-vdW": 1.22}, {"member": "Co", "r²SCAN": 0.75, "PBEsol": 0.66, "RPBE": 0.68, "optB86b-vdW": 0.61}, {"member": "Ni", "r²SCAN": -0.03, "PBEsol": 0.0, "RPBE": 0.0, "optB86b-vdW": -0.05}, {"member": "Cu", "r²SCAN": 0.25, "PBEsol": 0.31, "RPBE": 0.35, "optB86b-vdW": 0.3}, {"member": "Zn", "r²SCAN": 0.44, "PBEsol": 0.47, "RPBE": 0.6, "optB86b-vdW": 0.48}, {"member": "Ga", "r²SCAN": 0.24, "PBEsol": 0.25, "RPBE": 0.44, "optB86b-vdW": 0.29}, {"member": "Ge", "r²SCAN": 0.28, "PBEsol": 0.14, "RPBE": 0.36, "optB86b-vdW": 0.14}, {"member": "Nb", "note": "In its lowest form the guest has taken a host atom's site, and pushed that atom out.", "r²SCAN": 2.19, "PBEsol": 2.13, "RPBE": 2.14, "optB86b-vdW": 2.1}, {"member": "Mo", "r²SCAN": 2.23, "PBEsol": 2.28, "RPBE": 2.2, "optB86b-vdW": 2.16}, {"member": "Ru", "r²SCAN": 0.51, "PBEsol": 0.72, "RPBE": 0.62, "optB86b-vdW": 0.61}, {"member": "Rh", "r²SCAN": -0.27, "PBEsol": -0.1, "RPBE": -0.15, "optB86b-vdW": -0.16}, {"member": "Pd", "r²SCAN": -0.26, "PBEsol": -0.18, "RPBE": -0.17, "optB86b-vdW": -0.18}, {"member": "Ag", "r²SCAN": 1.23, "PBEsol": 1.14, "RPBE": 1.27, "optB86b-vdW": 1.18}, {"member": "Cd", "note": "In its lowest form the guest has taken a host atom's site, and pushed that atom out.", "r²SCAN": 1.55, "PBEsol": 1.52, "RPBE": 1.62, "optB86b-vdW": 1.5}, {"member": "In", "note": "In its lowest form the guest has taken a host atom's site, and pushed that atom out.", "r²SCAN": 0.81, "PBEsol": 0.85, "RPBE": 1.03, "optB86b-vdW": 0.87}, {"member": "Sn", "note": "In its lowest form the guest has taken a host atom's site, and pushed that atom out.", "r²SCAN": 0.23, "PBEsol": 0.22, "RPBE": 0.41, "optB86b-vdW": 0.25}, {"member": "Sb", "note": "In its lowest form the guest has taken a host atom's site, and pushed that atom out.", "r²SCAN": 0.03, "PBEsol": -0.09, "RPBE": 0.21, "optB86b-vdW": -0.04}, {"member": "W", "note": "In its lowest form the guest has taken a host atom's site, and pushed that atom out. Its own record lists a doubt.", "r²SCAN": 2.71, "PBEsol": 2.58, "RPBE": 2.6, "optB86b-vdW": 2.57}, {"member": "Re", "r²SCAN": 1.65, "PBEsol": 1.84, "RPBE": 1.74, "optB86b-vdW": 1.68}, {"member": "Ir", "r²SCAN": -0.44, "PBEsol": -0.17, "RPBE": -0.25, "optB86b-vdW": -0.29}, {"member": "Pt", "r²SCAN": -0.93, "PBEsol": -0.67, "RPBE": -0.74, "optB86b-vdW": -0.72}, {"member": "Au", "r²SCAN": 0.11, "PBEsol": 0.16, "RPBE": 0.24, "optB86b-vdW": 0.19}], "agreement": {"margin": 0.05, "PBEsol against r²SCAN": {"on_each_member's_sign": {"agree": 26, "disagree": 0, "too_close_to_tell": 3}, "on_each_pair's_order": {"agree": 383, "disagree": 5, "too_close_to_tell": 18}, "mean_difference": 0.0479, "mean_absolute_difference_as_percent_of_the_mean_size": 11.2, "mean_absolute_difference_in_changes_between_members_as_percent_of_their_mean_size": 13.6}, "RPBE against r²SCAN": {"on_each_member's_sign": {"agree": 27, "disagree": 0, "too_close_to_tell": 2}, "on_each_pair's_order": {"agree": 385, "disagree": 1, "too_close_to_tell": 20}, "mean_difference": 0.0752, "mean_absolute_difference_as_percent_of_the_mean_size": 10.3, "mean_absolute_difference_in_changes_between_members_as_percent_of_their_mean_size": 9.4}, "optB86b-vdW against r²SCAN": {"on_each_member's_sign": {"agree": 27, "disagree": 0, "too_close_to_tell": 2}, "on_each_pair's_order": {"agree": 384, "disagree": 3, "too_close_to_tell": 19}, "mean_difference": 0.0131, "mean_absolute_difference_as_percent_of_the_mean_size": 8.8, "mean_absolute_difference_in_changes_between_members_as_percent_of_their_mean_size": 10.7}}}, {"quantity": "the migration barrier as an interstitial, along the easiest direction, in eV", "methods_and_checks": ["Calculated in the DFT code at 0 K, at r²SCAN's structures, which began from a learned potential's search. The other methods are single points. Interstitials' barriers in compounds haven't been checked against measurements."], "members": [{"member": "Li", "r²SCAN": 0.46, "PBEsol": 0.48, "RPBE": 0.44, "optB86b-vdW": 0.47}, {"member": "Be", "r²SCAN": 0.81, "PBEsol": 0.78, "RPBE": 0.74, "optB86b-vdW": 0.76}, {"member": "Na", "note": "In its lowest form the guest has taken a host atom's site, and pushed that atom out.", "r²SCAN": 0.24, "PBEsol": 0.18, "RPBE": 0.21, "optB86b-vdW": 0.15}, {"member": "Mg", "note": "In its lowest form the guest has taken a host atom's site, and pushed that atom out.", "r²SCAN": 0.23, "PBEsol": 0.19, "RPBE": 0.22, "optB86b-vdW": 0.19}, {"member": "Si", "r²SCAN": 0.3, "PBEsol": 0.25, "RPBE": 0.24, "optB86b-vdW": 0.23}, {"member": "V", "r²SCAN": 0.49, "PBEsol": 0.43, "RPBE": 0.42, "optB86b-vdW": 0.42}, {"member": "Cr", "r²SCAN": 0.24, "PBEsol": 0.28, "RPBE": 0.23, "optB86b-vdW": 0.27}, {"member": "Fe", "r²SCAN": 0.32, "PBEsol": 0.39, "RPBE": 0.32, "optB86b-vdW": 0.37}, {"member": "Co", "r²SCAN": 0.54, "PBEsol": 0.56, "RPBE": 0.49, "optB86b-vdW": 0.54}, {"member": "Ni", "r²SCAN": 0.69, "PBEsol": 0.69, "RPBE": 0.63, "optB86b-vdW": 0.65}, {"member": "Cu", "r²SCAN": 0.64, "PBEsol": 0.63, "RPBE": 0.56, "optB86b-vdW": 0.6}, {"member": "Zn", "r²SCAN": 0.36, "PBEsol": 0.35, "RPBE": 0.28, "optB86b-vdW": 0.32}, {"member": "Ga", "r²SCAN": 0.16, "PBEsol": 0.13, "RPBE": 0.09, "optB86b-vdW": 0.11}, {"member": "Ge", "r²SCAN": 0.12, "PBEsol": 0.12, "RPBE": 0.16, "optB86b-vdW": 0.17}, {"member": "Nb", "note": "In its lowest form the guest has taken a host atom's site, and pushed that atom out.", "r²SCAN": 0.37, "PBEsol": 0.52, "RPBE": 0.44, "optB86b-vdW": 0.44}, {"member": "Mo", "r²SCAN": 0.82, "PBEsol": 0.78, "RPBE": 0.73, "optB86b-vdW": 0.76}, {"member": "Ru", "r²SCAN": 0.59, "PBEsol": 0.56, "RPBE": 0.55, "optB86b-vdW": 0.55}, {"member": "Rh", "r²SCAN": 0.5, "PBEsol": 0.53, "RPBE": 0.47, "optB86b-vdW": 0.51}, {"member": "Pd", "r²SCAN": 0.49, "PBEsol": 0.47, "RPBE": 0.44, "optB86b-vdW": 0.45}, {"member": "Ag", "r²SCAN": 0.29, "PBEsol": 0.29, "RPBE": 0.25, "optB86b-vdW": 0.26}, {"member": "Cd", "note": "In its lowest form the guest has taken a host atom's site, and pushed that atom out.", "r²SCAN": 0.19, "PBEsol": 0.15, "RPBE": 0.24, "optB86b-vdW": 0.21}, {"member": "In", "note": "In its lowest form the guest has taken a host atom's site, and pushed that atom out.", "r²SCAN": 0.78, "PBEsol": 0.74, "RPBE": 0.78, "optB86b-vdW": 0.77}, {"member": "Sn", "note": "In its lowest form the guest has taken a host atom's site, and pushed that atom out.", "r²SCAN": 1.13, "PBEsol": 1.12, "RPBE": 1.1, "optB86b-vdW": 1.13}, {"member": "Sb", "note": "In its lowest form the guest has taken a host atom's site, and pushed that atom out.", "r²SCAN": 1.38, "PBEsol": 1.38, "RPBE": 1.33, "optB86b-vdW": 1.39}, {"member": "W", "note": "In its lowest form the guest has taken a host atom's site, and pushed that atom out. Its own record lists a doubt.", "r²SCAN": 0.28, "PBEsol": 0.45, "RPBE": 0.36, "optB86b-vdW": 0.33}, {"member": "Re", "r²SCAN": 0.83, "PBEsol": 0.76, "RPBE": 0.72, "optB86b-vdW": 0.75}, {"member": "Ir", "r²SCAN": 0.66, "PBEsol": 0.67, "RPBE": 0.61, "optB86b-vdW": 0.65}, {"member": "Pt", "r²SCAN": 0.46, "PBEsol": 0.43, "RPBE": 0.42, "optB86b-vdW": 0.41}, {"member": "Au", "r²SCAN": 0.31, "PBEsol": 0.28, "RPBE": 0.25, "optB86b-vdW": 0.25}], "agreement": {"margin": 0.05, "PBEsol against r²SCAN": {"on_each_member's_sign": {"agree": 29, "disagree": 0}, "on_each_pair's_order": {"agree": 335, "disagree": 3, "too_close_to_tell": 68}, "mean_difference": -0.0031, "mean_absolute_difference_as_percent_of_the_mean_size": 7.6, "mean_absolute_difference_in_changes_between_members_as_percent_of_their_mean_size": 17.2}, "RPBE against r²SCAN": {"on_each_member's_sign": {"agree": 29, "disagree": 0}, "on_each_pair's_order": {"agree": 332, "disagree": 1, "too_close_to_tell": 73}, "mean_difference": -0.0331, "mean_absolute_difference_as_percent_of_the_mean_size": 9.8, "mean_absolute_difference_in_changes_between_members_as_percent_of_their_mean_size": 15.7}, "optB86b-vdW against r²SCAN": {"on_each_member's_sign": {"agree": 29, "disagree": 0}, "on_each_pair's_order": {"agree": 336, "disagree": 0, "too_close_to_tell": 70}, "mean_difference": -0.0197, "mean_absolute_difference_as_percent_of_the_mean_size": 8.0, "mean_absolute_difference_in_changes_between_members_as_percent_of_their_mean_size": 15.3}}}]}